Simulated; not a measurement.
{"formula": "LiAgS4O14", "space_group": "P-1", "property": "Bader charges", "method": {"name": "r²SCAN, with Bader's analysis of the density", "program": "our DFT code", "known_error": "In our tests on over 100 crystals, our DFT code's and VASP's mean charges of an element differed by 0.01 e in the median, and by about 0.3 e at most, in perchlorates, where our DFT code's match a calculation with all the electrons."}, "notes": ["Sites are numbered by element in the order of the structure's list, and are given only where an element's atoms differ by 0.05 e or more.", "A Bader charge is not an oxidation state: in a salt it's usually smaller, and in an alloy it also counts how the atoms share the space.", "Our own script averages the atoms' charges, and gives any maximum of the density on a bond between two like atoms of a non-metal or metalloid to those atoms.", "The remaining notes are on the crystal's structure and ground state.", "In our tests on oxides and fluorides of Cu or Ag that is beyond divalent, the gap in r²SCAN was typically 45 to 65% narrower than HSE06's, which may itself be too wide."], "structure": {"cell": {"a": 5.386, "b": 6.636, "c": 8.478, "alpha": 107.56, "beta": 90.28, "gamma": 103.1}, "sites": [["Li", "1a", 0, 0, 0], ["Ag", "1g", 0, 0.5, 0.5], ["S", "2i", 0.1478, 0.3247, 0.7668], ["S", "2i", 0.4377, 0.7481, 0.773], ["O", "2i", 0.0568, 0.5829, 0.29], ["O", "2i", 0.0702, 0.2672, 0.9113], ["O", "2i", 0.2385, 0.1783, 0.6336], ["O", "2i", 0.2793, 0.8847, 0.8581], ["O", "2i", 0.2908, 0.1706, 0.2052], ["O", "2i", 0.364, 0.6539, 0.589], ["O", "2i", 0.3884, 0.54, 0.8414]], "relaxed_in": "r²SCAN", "starting_structure": "a guess, made by putting other elements into another crystal's structure, and relaxing or resizing it with learned potentials"}, "values": {"mean_charges_e": {"Li": 0.93, "Ag": 1.3, "S": 3.97, "O": -1.29}, "charges_of_unlike_sites_e": {"S1": 3.95, "S2": 4.0, "O1": -1.18, "O2": -1.35, "O3": -1.33, "O4": -1.39, "O5": -1.35, "O6": -1.2, "O7": -1.27}, "mean_basin_volumes_Å3": {"Li": 3.2, "Ag": 17.1, "S": 3.9, "O": 16.4}}, "ground_state": {"method": "r²SCAN", "program": "our DFT code", "energy_above_hull_meV_per_atom": 10, "magnetic_order": "none"}, "notes_on_the_results": {"notes": ["The basins leave out 5% of the cell, where the density is under 0.001 electrons per bohr³."]}, "run_times": {"this_property": ["Our DFT code, r²SCAN single point with Bader charges (20 atoms, 140 k-points): 17 s on 16 vCPUs (Intel Xeon)."]}}